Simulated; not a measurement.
{"series": "On fluorinated rutile SnO₂(110), with 9.3 F per nm², one Sn atom takes one PMe₃ after another", "what_changes": "their number", "about": "These values are gathered from the members' own records, and the series may have further members that aren't given here. A pair of members is compared in the methods that have both. The methods disagree on it if two put it in opposite orders, each by more than any stated margin, and it's otherwise too close to tell if one is within that margin. Signs are counted likewise. A percentage is null where the mean size is within the margin. Agreement between methods doesn't show that they're right.", "quantities": [{"quantity": "the energy of the whole removal from this site, in eV", "methods_and_checks": ["A model of a step in thermal atomic layer etching. Materials and reagents are varied systematically, so this pair needn't be a known or workable etch. Each value is the energy of its equation's right side less the left, so a large positive one is a very unfavourable step. What isn't in square brackets is a gas. Each gas is the one written molecule, though some would condense or form dimers, as those of Al and Ga do strongly. Plane-wave PAW DFT, with no zero-point terms. Learned potentials proposed the structures, r²SCAN+rVV10 converged them, and any other method is a single point on those. RPBE has no dispersion term, so can put a state that dispersion binds, as it does a large adsorbed molecule, far too high. This sort of step hasn't been checked against measurements on surfaces. With two or more ligands on the atom, one search alone can miss a far lower form. "], "members": [{"member": "1", "note": "[surface] + PMe₃ → [vacancy] + SnF₄(PMe₃). Its own record lists a doubt.", "r²SCAN+rVV10": 4.36, "HSE06-D3(BJ)": 4.23, "rev-vdW-DF2": 3.27, "RPBE": 1.59, "ωB97M-V": 4.57}, {"member": "2", "note": "[surface] + 2 PMe₃ → [vacancy] + SnF₄(PMe₃)₂. Its own record lists a doubt.", "r²SCAN+rVV10": 3.2, "HSE06-D3(BJ)": 3.14, "rev-vdW-DF2": 2.28, "RPBE": 1.01, "ωB97M-V": 3.52}], "agreement": {"margin": 0.03, "all methods but RPBE": {"on_each_member's_sign": {"agree": 2, "disagree": 0}, "on_each_pair's_order": {"agree": 1, "disagree": 0}}, "all methods": {"on_each_member's_sign": {"agree": 2, "disagree": 0}, "on_each_pair's_order": {"agree": 1, "disagree": 0}}, "HSE06-D3(BJ) against r²SCAN+rVV10": {"on_each_member's_sign": {"agree": 2, "disagree": 0}, "on_each_pair's_order": {"agree": 1, "disagree": 0}, "mean_difference": -0.095, "mean_absolute_difference_as_percent_of_the_mean_size": 2.5, "mean_absolute_difference_in_changes_between_members_as_percent_of_their_mean_size": 6.0}, "rev-vdW-DF2 against r²SCAN+rVV10": {"on_each_member's_sign": {"agree": 2, "disagree": 0}, "on_each_pair's_order": {"agree": 1, "disagree": 0}, "mean_difference": -1.01, "mean_absolute_difference_as_percent_of_the_mean_size": 26.6, "mean_absolute_difference_in_changes_between_members_as_percent_of_their_mean_size": 14.7}, "ωB97M-V against r²SCAN+rVV10": {"on_each_member's_sign": {"agree": 2, "disagree": 0}, "on_each_pair's_order": {"agree": 1, "disagree": 0}, "mean_difference": 0.265, "mean_absolute_difference_as_percent_of_the_mean_size": 7.0, "mean_absolute_difference_in_changes_between_members_as_percent_of_their_mean_size": 9.5}, "RPBE against r²SCAN+rVV10": {"on_each_member's_sign": {"agree": 2, "disagree": 0}, "on_each_pair's_order": {"agree": 1, "disagree": 0}, "mean_difference": -2.48, "mean_absolute_difference_as_percent_of_the_mean_size": 65.6, "mean_absolute_difference_in_changes_between_members_as_percent_of_their_mean_size": 50.0}}}]}